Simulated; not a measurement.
{"material": "R-3m Ba₂NF(10-14) on P-4m2 AlInAs₂(100) [zincblende (110)]", "family": "junctions of semiconductors and insulators", "design": {"substrate": "AlInAs2", "film": "Ba2NF", "fit": 1}, "method": "One abrupt interface between two stoichiometric slabs in vacuum, at 0 K, with the film strained to the substrate. Indices are on the axes of each space group's standard setting. Each crystal was relaxed beforehand in r²SCAN+rVV10 in VASP. The learned potential PET-MAD ranked its faces and endings, and with D3 chose the arrangement, and but for magnetic metals and some other magnets set the film's thinning and inner displacements and each slab's far face, which DFT holds as they are. r²SCAN+rVV10 in our DFT code (PAW, 480 eV, dipole correction) relaxed up to 6 Å on each side of the interface, and the same atoms of each slab alone, for up to three pairs of endings. The values are those of the pair with the highest work of separation less the cost of its two cuts, which is the potential's less what the bare slabs gain in DFT. Band edges are those of the unstrained bulk crystals in HSE06, plus any spin–orbit shift from r²SCAN in VASP, lined up by the atoms' potentials in each slab's middle, and followed to the interface along any field there.", "check_against_measurements": {"summary": "The valence offsets were compared with published measurements on 103 pairs, whatever face was measured, and the conduction offsets on 40, many of them derived from measured gaps. They were 0.91 and 0.93 eV off (root mean square). Half of the valence offsets were within 0.38 eV, but 19 missed by over 1 eV, and the worst by 3.9 eV. Sorted afterwards, those with a face that is said to be made neutral by a partly filled plane, or with a warning of a field, did no better than predicting no change, and those with a gap of over 6 eV were about 1.2 eV off. The work and the dipole are unchecked. About a fifth of the library was added after this comparison: most of its magnets, ordered alloys and semimetals, every crystal of over 24 atoms, and those with Pr, Nd or a noble gas.", "properties": {"valence offset": {"bar": "missed, with a mean error in a change of 0.92 eV, against a bar of 0.35 and 1.76 for predicting no change", "least_change_taken_as_resolved": "0.95 eV"}, "conduction offset": {"bar": "missed, with a mean error in a change of 0.70 eV, against a bar of 0.35 and 1.42 for predicting no change", "least_change_taken_as_resolved": "0.95 eV"}}}, "known_limit": "Our DFT code often warns that a k-mesh, which is shifted off Γ, lacks the crystal's symmetry. For 107 bulk crystals with that warning, the HSE06 gaps were within 0.1 eV of VASP's. Its effect on the slabs is untested.", "warnings": ["Under this face, AlInAs₂'s ordered cell has planes with unlike shares of In and Al, where a random alloy's are alike. So its bare levels and the values belong to this ordering and ending, and needn't be the alloy's.", "AlInAs₂ is a small ordered cell, which stands for a crystal whose mixed atoms are usually disordered. Its gap and band edges may differ from a random one's by a few tenths of an eV.", "Nothing tests how far the two crystals would react in time, or whether this interface could be grown. Other faces, endings or oxygen contents can give very different values."], "substrate": {"formula": "AlInAs2", "space_group": "P-4m2", "lattice_lengths_A": [4.14, 4.14, 5.898], "face": "(100)", "cells_in_the_ending": 1, "outer_planes_before_relaxing": "AlAs, InAs at 2.1 Å", "on_the_relaxed_bare_face": "each element's outermost atom lies at a depth of 0.0 Å for As, 0.8 Å for Al and 2.2 Å for In", "hse06_gap_eV": 1.4, "r2scan_rvv10_gap_without_spin_orbit_coupling_eV": 1.22, "spin_orbit_coupling_included": true, "bare_ionisation_energy_eV": 5.45, "bare_electron_affinity_eV": 4.05}, "film": {"formula": "Ba2NF", "space_group": "R-3m", "lattice_lengths_A": [3.977, 3.977, 19.709], "face": "(10-14)", "cells_in_the_ending": 1, "outer_planes_before_relaxing": "Ba₂NF, Ba₂NF at 2.9 Å", "on_the_relaxed_bare_face": "each element's outermost atom lies at a depth of 0.0 Å for Ba, 0.1 Å for F and 0.3 Å for N", "note": "The lattice lengths are the unstrained crystal's, and the bare levels the strained film's.", "hse06_gap_eV": 1.84, "r2scan_rvv10_gap_without_spin_orbit_coupling_eV": 1.1, "spin_orbit_coupling_included": true, "bare_ionisation_energy_eV": 2.91, "bare_electron_affinity_eV": 1.07}, "fit": "3 cells of Ba₂NF(10-14) on 4 of AlInAs₂(100), with [20-2-1] along [010], in 97.7 Å² and 192 atoms; the film is strained by +3.3% and −1.1% in the plane and −0.5% along its normal", "values": {"valence_offset_eV": 0.44, "conduction_offset_eV": 0.88, "work_of_separation_J_per_m2": 0.84, "shortest_distance_across_A": 1.8, "interface_dipole_eV": -2.09, "alignment": "staggered (type II), with the lower conduction edge in AlInAs₂ and the higher valence edge in Ba₂NF"}, "standard_errors": {"work_of_separation_J_per_m2": 0.01, "valence_offset_eV": 0.36, "conduction_offset_eV": 0.36, "interface_dipole_eV": 0.3, "shortest_distance_across_A": 0.18}, "definitions": {"valence_offset_eV": "The film's valence edge less the substrate's.", "conduction_offset_eV": "The film's conduction edge less the substrate's.", "work_of_separation_J_per_m2": "The energy to part the interface into two relaxed slabs, with the film still strained.", "shortest_distance_across_A": "The shortest distance between an atom of the substrate and one of the film.", "interface_dipole_eV": "How far joining raises the film's levels against the substrate's, from where a common vacuum level puts them.", "standard_errors": "Rough allowances for tied endings, a field in a slab, charge in r²SCAN's bands or a semimetal's gap on the k-mesh. They aren't statistical, and leave out the method's own error."}, "search": ["the learned potential PET-MAD, with D3's dispersion, relaxed 32 placings of 2 pairs of endings, and has a work of separation of 0.86 J/m² for this one", "AlInAs₂ ends, before relaxing and in one cell of its face, in AlAs, InAs at 2.1 Å", "Ba₂NF ends, before relaxing and in one cell of its face, in Ba₂NF, Ba₂NF at 2.9 Å", "AlInAs₂'s indices are on its ordered cell's axes, and its (100) is the (110) face of its parent zincblende"], "other_endings": ["in the same DFT with AlInAs₂ ending in InAs, AlAs at 2.1 Å, which ranks 0.02 J/m² behind: valence offset −0.27 eV, conduction offset +0.17 eV, dipole −2.69 eV and work of separation 0.83 J/m², with a bare ionisation energy of 5.33 eV for AlInAs₂ and N–In nearest across (its joined cell's furthest atom, of In, moved 0.68 Å)", "another pair of endings ties with the first, in this ranking or in the potential's alone, so its values could have come first"], "bonding": "shortest distance across 1.80 Å (N–Al, the film's atom first); contacts within 1.17 times their covalent radii and 0.7 Å of both atoms' shortest: N–Al 1.0 per nm² at 1.80 Å, Ba–As 6.1 per nm² at 3.15–3.66 Å", "structure": {"cell_A": [[8.28, 0.0, 0.0], [0.0, 11.796, 0.0], [0.0, 0.0, 60.48]], "symbols": "In As Al As In As Al As In As Al As In As Al As In As Al As In As Al As In As Al As In As Al As In As Al As In As Al As In As Al As In As Al As In As Al As In As Al As In As Al As In As Al As In As Al As In As Al As In As Al As In As Al As In As Al As In As Al As In As Al As In As Al As Ba N F Ba Ba N F Ba Ba N F Ba Ba N F Ba Ba N F Ba Ba N F Ba Ba N F Ba Ba N F Ba Ba N F Ba Ba N F Ba Ba N F Ba Ba N F Ba Ba N F Ba Ba N F Ba Ba N F Ba Ba N F Ba Ba N F Ba Ba N F Ba Ba N F Ba Ba N F Ba Ba N F Ba Ba N F Ba Ba N F Ba Ba N F Ba", "substrate_atoms": 96, "positions_from_the_learned_potential_A": [[8.28, 11.36, 7.92], [2.07, 4.08, 7.27], [2.07, 2.95, 9.45], [0.0, 1.6, 9.52], [0.0, 11.78, 11.61], [2.07, 4.27, 11.57], [2.07, 2.95, 13.66], [0.0, 1.6, 13.66], [0.0, 0.0, 15.73], [2.07, 4.3, 15.73], [2.07, 2.95, 17.8], [0.0, 1.6, 17.8], [0.0, 0.0, 19.87], [2.07, 4.3, 19.87], [2.07, 2.95, 21.94], [0.0, 1.6, 21.94], [0.0, 0.0, 24.01], [2.07, 4.3, 24.01], [2.07, 2.94, 26.03], [8.26, 1.62, 26.07], [8.25, 0.05, 28.14], [2.06, 4.37, 28.06], [2.03, 2.56, 29.65], [0.02, 1.47, 30.3], [8.28, 5.46, 7.92], [2.07, 9.97, 7.27], [2.07, 8.85, 9.45], [0.0, 7.5, 9.52], [0.0, 5.88, 11.61], [2.07, 10.16, 11.57], [2.07, 8.85, 13.66], [0.0, 7.5, 13.66], [0.0, 5.9, 15.73], [2.07, 10.2, 15.73], [2.07, 8.85, 17.8], [0.0, 7.5, 17.8], [0.0, 5.9, 19.87], [2.07, 10.2, 19.87], [2.07, 8.85, 21.94], [0.0, 7.5, 21.94], [0.0, 5.9, 24.01], [2.07, 10.2, 24.01], [2.07, 8.8, 26.01], [8.26, 7.47, 26.11], [8.16, 5.81, 28.15], [2.08, 10.27, 27.99], [2.09, 8.49, 29.56], [0.03, 7.43, 30.34], [4.14, 11.36, 7.92], [6.21, 4.08, 7.27], [6.21, 2.95, 9.45], [4.14, 1.6, 9.52], [4.14, 11.78, 11.61], [6.21, 4.27, 11.57], [6.21, 2.95, 13.66], [4.14, 1.6, 13.66], [4.14, 0.0, 15.73], [6.21, 4.3, 15.73], [6.21, 2.95, 17.8], [4.14, 1.6, 17.8], [4.14, 0.0, 19.87], [6.21, 4.3, 19.87], [6.21, 2.95, 21.94], [4.14, 1.6, 21.94], [4.14, 0.0, 24.01], [6.21, 4.3, 24.01], [6.2, 3.01, 26.16], [4.15, 1.62, 26.08], [4.16, 0.09, 28.19], [6.2, 4.13, 28.44], [6.17, 2.7, 30.87], [4.01, 1.46, 30.39], [4.14, 5.46, 7.92], [6.21, 9.97, 7.27], [6.21, 8.85, 9.45], [4.14, 7.5, 9.52], [4.14, 5.88, 11.61], [6.21, 10.16, 11.57], [6.21, 8.85, 13.66], [4.14, 7.5, 13.66], [4.14, 5.9, 15.73], [6.21, 10.2, 15.73], [6.21, 8.85, 17.8], [4.14, 7.5, 17.8], [4.14, 5.9, 19.87], [6.21, 10.2, 19.87], [6.21, 8.85, 21.94], [4.14, 7.5, 21.94], [4.14, 5.9, 24.01], [6.21, 10.2, 24.01], [6.2, 8.82, 26.01], [4.15, 7.46, 26.12], [4.25, 5.82, 28.19], [6.19, 10.23, 28.05], [6.2, 8.5, 29.69], [4.11, 7.41, 30.4], [6.94, 7.01, 53.21], [0.39, 5.03, 52.9], [4.68, 5.0, 53.07], [2.34, 3.01, 53.06], [0.59, 5.0, 50.35], [2.52, 3.03, 50.39], [6.63, 3.03, 50.44], [4.39, 5.0, 50.31], [2.6, 7.01, 47.53], [4.49, 4.96, 47.51], [0.34, 4.96, 47.5], [6.37, 2.91, 47.48], [4.64, 5.05, 44.72], [6.52, 2.99, 44.7], [2.38, 3.0, 44.69], [0.13, 4.88, 44.67], [6.68, 7.01, 41.91], [0.28, 4.96, 41.89], [4.42, 4.96, 41.88], [2.17, 2.91, 41.86], [0.44, 5.05, 39.1], [2.32, 2.99, 39.08], [6.46, 3.0, 39.07], [4.21, 4.88, 39.05], [2.45, 6.87, 36.28], [4.36, 4.85, 36.26], [0.14, 4.94, 36.32], [6.18, 3.02, 36.12], [4.4, 5.1, 33.2], [6.34, 6.86, 33.71], [2.05, 6.76, 33.63], [8.18, 5.07, 32.88], [6.94, 3.08, 53.21], [0.39, 1.09, 52.9], [4.68, 1.06, 53.07], [2.34, 10.88, 53.06], [0.59, 1.07, 50.35], [2.52, 10.89, 50.39], [6.63, 10.9, 50.44], [4.39, 1.06, 50.31], [2.6, 3.08, 47.53], [4.49, 1.03, 47.51], [0.34, 1.03, 47.5], [6.37, 10.78, 47.48], [4.64, 1.11, 44.72], [6.52, 10.86, 44.7], [2.38, 10.86, 44.69], [0.13, 0.95, 44.67], [6.68, 3.08, 41.91], [0.28, 1.03, 41.89], [4.42, 1.03, 41.88], [2.17, 10.78, 41.86], [0.44, 1.11, 39.1], [2.32, 10.86, 39.08], [6.46, 10.86, 39.07], [4.21, 0.95, 39.05], [2.43, 2.99, 36.25], [4.41, 1.09, 36.24], [0.17, 1.03, 36.19], [6.25, 10.8, 36.27], [4.5, 0.76, 33.46], [6.23, 3.11, 32.63], [1.6, 3.16, 33.73], [0.06, 0.87, 33.39], [6.94, 10.94, 53.21], [0.39, 8.96, 52.9], [4.68, 8.93, 53.07], [2.34, 6.94, 53.06], [0.59, 8.93, 50.35], [2.52, 6.96, 50.39], [6.63, 6.96, 50.44], [4.39, 8.93, 50.31], [2.6, 10.94, 47.53], [4.49, 8.89, 47.51], [0.34, 8.9, 47.5], [6.37, 6.84, 47.48], [4.64, 8.98, 44.72], [6.52, 6.92, 44.7], [2.38, 6.93, 44.69], [0.13, 8.81, 44.67], [6.68, 10.94, 41.91], [0.28, 8.89, 41.89], [4.42, 8.9, 41.88], [2.17, 6.84, 41.86], [0.44, 8.98, 39.1], [2.32, 6.92, 39.08], [6.46, 6.93, 39.07], [4.21, 8.81, 39.05], [2.45, 10.81, 36.32], [4.25, 8.89, 36.29], [0.24, 8.88, 36.2], [6.25, 6.81, 36.22], [4.52, 8.83, 33.5], [6.43, 10.79, 33.72], [2.13, 10.92, 33.63], [8.18, 8.8, 33.41]], "relaxed_positions_A": [[8.28, 11.36, 7.92], [2.07, 4.08, 7.27], [2.07, 2.95, 9.45], [0.0, 1.6, 9.52], [0.0, 11.78, 11.61], [2.07, 4.27, 11.57], [2.07, 2.95, 13.66], [0.0, 1.6, 13.66], [0.0, 0.0, 15.73], [2.07, 4.3, 15.73], [2.07, 2.95, 17.8], [0.0, 1.6, 17.8], [0.0, 0.0, 19.87], [2.07, 4.3, 19.87], [2.07, 2.95, 21.94], [0.0, 1.6, 21.94], [0.0, 0.0, 24.01], [2.07, 4.3, 24.01], [2.07, 2.95, 26.06], [8.26, 1.61, 26.07], [8.26, 0.03, 28.16], [2.07, 4.37, 28.1], [2.04, 2.54, 29.69], [0.02, 1.45, 30.32], [8.28, 5.46, 7.92], [2.07, 9.97, 7.27], [2.07, 8.85, 9.45], [0.0, 7.5, 9.52], [0.0, 5.88, 11.61], [2.07, 10.16, 11.57], [2.07, 8.85, 13.66], [0.0, 7.5, 13.66], [0.0, 5.9, 15.73], [2.07, 10.2, 15.73], [2.07, 8.85, 17.8], [0.0, 7.5, 17.8], [0.0, 5.9, 19.87], [2.07, 10.2, 19.87], [2.07, 8.85, 21.94], [0.0, 7.5, 21.94], [0.0, 5.9, 24.01], [2.07, 10.2, 24.01], [2.07, 8.81, 26.03], [8.26, 7.47, 26.11], [8.16, 5.82, 28.17], [2.08, 10.25, 28.01], [2.1, 8.45, 29.59], [0.04, 7.4, 30.36], [4.14, 11.36, 7.92], [6.21, 4.08, 7.27], [6.21, 2.95, 9.45], [4.14, 1.6, 9.52], [4.14, 11.78, 11.61], [6.21, 4.27, 11.57], [6.21, 2.95, 13.66], [4.14, 1.6, 13.66], [4.14, 0.0, 15.73], [6.21, 4.3, 15.73], [6.21, 2.95, 17.8], [4.14, 1.6, 17.8], [4.14, 0.0, 19.87], [6.21, 4.3, 19.87], [6.21, 2.95, 21.94], [4.14, 1.6, 21.94], [4.14, 0.0, 24.01], [6.21, 4.3, 24.01], [6.21, 3.01, 26.17], [4.15, 1.61, 26.08], [4.15, 0.07, 28.2], [6.2, 4.13, 28.44], [6.18, 2.67, 30.91], [4.03, 1.44, 30.4], [4.14, 5.46, 7.92], [6.21, 9.97, 7.27], [6.21, 8.85, 9.45], [4.14, 7.5, 9.52], [4.14, 5.88, 11.61], [6.21, 10.16, 11.57], [6.21, 8.85, 13.66], [4.14, 7.5, 13.66], [4.14, 5.9, 15.73], [6.21, 10.2, 15.73], [6.21, 8.85, 17.8], [4.14, 7.5, 17.8], [4.14, 5.9, 19.87], [6.21, 10.2, 19.87], [6.21, 8.85, 21.94], [4.14, 7.5, 21.94], [4.14, 5.9, 24.01], [6.21, 10.2, 24.01], [6.2, 8.82, 26.03], [4.14, 7.45, 26.11], [4.25, 5.84, 28.21], [6.19, 10.22, 28.07], [6.21, 8.5, 29.76], [4.12, 7.38, 30.43], [6.89, 6.99, 53.19], [0.34, 5.01, 52.88], [4.63, 4.98, 53.05], [2.29, 3.0, 53.04], [0.54, 4.99, 50.33], [2.47, 3.01, 50.37], [6.58, 3.02, 50.42], [4.34, 4.98, 50.29], [2.55, 7.0, 47.51], [4.43, 4.94, 47.49], [0.29, 4.95, 47.48], [6.32, 2.9, 47.46], [4.59, 5.03, 44.7], [6.47, 2.98, 44.68], [2.33, 2.98, 44.67], [0.08, 4.86, 44.65], [6.63, 7.0, 41.89], [0.23, 4.94, 41.87], [4.37, 4.95, 41.86], [2.12, 2.9, 41.84], [0.39, 5.03, 39.08], [2.27, 2.98, 39.06], [6.41, 2.98, 39.05], [4.16, 4.86, 39.03], [2.42, 6.85, 36.26], [4.36, 4.85, 36.19], [0.14, 4.91, 36.26], [6.19, 3.0, 36.15], [4.42, 5.1, 33.27], [6.4, 6.87, 33.73], [2.05, 6.79, 33.64], [8.2, 5.08, 32.93], [6.89, 3.06, 53.19], [0.34, 1.08, 52.88], [4.63, 1.05, 53.05], [2.29, 10.86, 53.04], [0.54, 1.06, 50.33], [2.47, 10.88, 50.37], [6.58, 10.88, 50.42], [4.34, 1.05, 50.29], [2.55, 3.07, 47.51], [4.43, 1.01, 47.49], [0.29, 1.02, 47.48], [6.32, 10.76, 47.46], [4.59, 1.1, 44.7], [6.47, 10.84, 44.68], [2.33, 10.85, 44.67], [0.08, 0.93, 44.65], [6.63, 3.07, 41.89], [0.23, 1.01, 41.87], [4.37, 1.02, 41.86], [2.12, 10.76, 41.84], [0.39, 1.1, 39.08], [2.27, 10.84, 39.06], [6.41, 10.85, 39.05], [4.16, 0.93, 39.03], [2.4, 2.98, 36.24], [4.41, 1.08, 36.22], [0.16, 1.02, 36.18], [6.27, 10.78, 36.31], [4.48, 0.75, 33.51], [6.24, 3.1, 32.66], [1.62, 3.14, 33.71], [0.06, 0.88, 33.42], [6.89, 10.93, 53.19], [0.34, 8.95, 52.88], [4.63, 8.92, 53.05], [2.29, 6.93, 53.04], [0.54, 8.92, 50.33], [2.47, 6.94, 50.37], [6.58, 6.95, 50.42], [4.34, 8.92, 50.29], [2.55, 10.93, 47.51], [4.43, 8.88, 47.49], [0.29, 8.88, 47.48], [6.32, 6.83, 47.46], [4.59, 8.97, 44.7], [6.47, 6.91, 44.68], [2.33, 6.92, 44.67], [0.08, 8.8, 44.65], [6.63, 10.93, 41.89], [0.23, 8.88, 41.87], [4.37, 8.88, 41.86], [2.12, 6.83, 41.84], [0.39, 8.97, 39.08], [2.27, 6.91, 39.06], [6.41, 6.92, 39.05], [4.16, 8.8, 39.03], [2.42, 10.8, 36.31], [4.24, 8.88, 36.24], [0.25, 8.86, 36.17], [6.26, 6.81, 36.25], [4.54, 8.83, 33.52], [6.46, 10.79, 33.76], [2.11, 10.91, 33.65], [8.22, 8.82, 33.41]], "largest_force_eV_per_A": 0.062}, "run_times": ["structure search with the learned potential PET-MAD and D3 (192 atoms): 337 s on 16 vCPUs (AMD EPYC).", "r²SCAN+rVV10 potentials and edges of a bulk crystal in our DFT code, 2 runs (4 atoms): 4 to 5 s each on 16 vCPUs (AMD EPYC).", "HSE06 band edges of a bulk crystal in our DFT code, 2 runs (4 atoms): 5 to 7 s each on 16 vCPUs (AMD EPYC).", "r²SCAN+rVV10 relaxation of a slab in our DFT code, 5 runs (96 to 192 atoms): 113 to 1,111 s each on 16 vCPUs (Intel Xeon).", "r²SCAN+rVV10 single point of a slab in our DFT code, 5 runs (96 to 192 atoms): 74 to 791 s each on 16 vCPUs (Intel Xeon)."]}